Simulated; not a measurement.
{"formula": "ZrNi6Ge6", "space_group": "P6/mmm", "property": "Bader charges", "method": {"name": "r²SCAN, with Bader's analysis of the density", "program": "our DFT code", "known_error": "In our tests on over 100 crystals, our DFT code's and VASP's mean charges of an element differed by 0.01 e in the median, and by about 0.3 e at most, in perchlorates, where our DFT code's match a calculation with all the electrons."}, "notes": ["Sites are numbered by element in the order of the structure's list, and are given only where an element's atoms differ by 0.05 e or more.", "A Bader charge is not an oxidation state: in a salt it's usually smaller, and in an alloy it also counts how the atoms share the space.", "Our own script averages the atoms' charges, and gives any maximum of the density on a bond between two like atoms of a non-metal or metalloid to those atoms.", "Electrons between the atoms, as in an electride, count as an atom's unless the density has a maximum there."], "values": {"mean_charges_e": {"Zr": 1.53, "Ni": -0.17, "Ge": -0.09}, "charges_of_unlike_sites_e": {"Ge1": -0.32, "Ge2": 0.14, "Ge3": -0.08}, "mean_basin_volumes_Å3": {"Zr": 13.7, "Ni": 11.4, "Ge": 15.1}}, "structure": {"cell": {"a": 5.076, "c": 7.739}, "sites": [["Zr", "1a", 0, 0, 0], ["Ni", "6i", 0.5, 0, 0.2502], ["Ge", "2c", "1/3", "2/3", 0], ["Ge", "2d", "1/3", "2/3", 0.5], ["Ge", "2e", 0, 0, 0.3407]], "relaxed_in": "r²SCAN", "starting_structure": "a guess, made by putting other elements into another crystal's structure, and relaxing or resizing it with learned potentials"}, "ground_state": {"method": "r²SCAN", "program": "our DFT code", "energy_above_hull_meV_per_atom": 70, "magnetic_order": "none"}, "run_times": {"this_property": ["Our DFT code, r²SCAN single point with Bader charges (13 atoms, 700 k-points): 23 s on 4 vCPUs (AMD EPYC)."]}}